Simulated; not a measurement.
{"formula": "Ra(OH)Br", "space_group": "Pnma", "property": "band gap", "method": {"name": "HSE06, without phonons or spin–orbit coupling, but for the values that name the coupling", "program": "dft", "known_error": "In our tests on crystals other than halides to which it gave 4 to 6 eV, HSE06 missed 14 measured band gaps by 0.4 eV on average, nearly always too narrow, and 28 edges of absorption by as much, either way."}, "notes": ["The change that spin–orbit coupling makes to the gap is from HSE06 made self-consistent with it.", "The remaining notes are on the crystal's structure and ground state.", "Nearly all the compounds of Ra from which the hull is built are copies of like elements' compounds, so a missing competing phase is likelier than usual."], "structure": {"cell": {"a": 7.789, "b": 4.531, "c": 10.677}, "sites": [["Ra", "4c", 0.1985, 0.25, 0.0946], ["O", "4c", 0.3616, 0.25, 0.4611], ["H", "4c", 0.2647, 0.25, 0.405], ["Br", "4c", 0.4631, 0.25, 0.8243]], "relaxed_in": "r²SCAN", "starting_structure": "a guess, made by putting other elements into another crystal's structure, with its cell estimated from like compounds, by learned potentials and a fit to DFT's volumes"}, "values": {"band_gap_eV": 5.27, "gap_type": "direct", "valence_top_at": "Γ", "conduction_bottom_at": "Γ", "least_direct_gap_eV": 5.27, "band_gap_with_spin_orbit_eV": 5.11, "least_direct_gap_with_spin_orbit_eV": 5.11}, "ground_state": {"method": "r²SCAN", "program": "dft", "energy_above_hull_meV_per_atom": 0, "band_gap_eV": 4.58, "band_gap_with_spin_orbit_eV": 4.48, "magnetic_order": "none"}, "run_times": {"this_property": ["HSE06 single point with band energies (16 atoms, 16 k-points, bands at 4 k-points): 22 s on 16 vCPUs (Intel Xeon).", "HSE06 single point (16 atoms, 18 k-points): 21 s on 16 vCPUs (Intel Xeon).", "HSE06+SOC single point (16 atoms, 18 k-points): 10 min on 32 vCPUs (Intel Xeon).", "Together these used 5.6 vCPU-hours."]}}